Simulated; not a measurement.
{"series": "Reactions of AlF3 in the gas: abstraction at Al–F", "what_changes": "the other molecule", "about": "These values are gathered from the members' own records, and the series may have further members that aren't given here. A pair of members is compared in the methods that have both. The methods disagree on it if two put it in opposite orders, each by more than any stated margin, and it's otherwise too close to tell if one is within that margin. Signs are counted likewise. A percentage is null where the mean size is within the margin. Agreement between methods doesn't show that they're right.", "quantities": [{"quantity": "the reaction's enthalpy at 298 K, in kJ/mol", "methods_and_checks": ["Single points in def2-TZVPD in PySCF, on ωB97X-D3(BJ) structures (or in a few cases ωB97X-V's) that the learned potential OrbMol-v2 proposed, with harmonic thermal terms. Each is one reaction of free molecules in the gas, which was listed by rule, and the pair may react faster in another way. Against measurements on small molecules, ωB97M-V missed three of our five marks. Its reaction enthalpies are off by 7 kJ/mol on average (8%) in 27 cases with no transition metal, which passed, and by 20 (24%) in 14 with one, which missed. Its 16 rates of abstraction are off threefold on average, which passed. Its 12 other rates are off twentyfold, and their changes between like cases by 106%, which missed. The worst are its only two of transition metals: Ti(NMe2)4 with NH3 is ten million times too slow, for no known reason, and Fe(CO)4 with H2, which changes spin, 20,000 times too fast. Its 20 activation energies are off by 7 kJ/mol (42%), which missed. In that order CCSD(T), which lacks that Ti case, is off by 6%, 16%, elevenfold, eightfold and 21%. Four more cases have no calculated rate. Nearly all the rates are of silanes and germanes, and none is of Mo, W, Ru, Rh or Ir, nor of an exchange between centres, a silylation, an addition to an oxo or a transfer of O."], "members": [{"member": "AlF3 + CH3 → AlF2 + CH3F", "ωB97M-V": 182.9, "PW6B95-D3(BJ)": 168.3, "PBE0-D3(BJ)": 166.2, "r²SCAN-D4": 187.3}, {"member": "AlF3 + GeH3 → AlF2 + GeH3F", "ωB97M-V": 119.4, "PW6B95-D3(BJ)": 106.4, "PBE0-D3(BJ)": 105.0, "r²SCAN-D4": 111.2}, {"member": "AlF3 + H → AlF2 + HF", "ωB97M-V": 85.9, "PW6B95-D3(BJ)": 75.1, "PBE0-D3(BJ)": 70.4, "r²SCAN-D4": 77.2}, {"member": "AlF3 + SiCl3 → AlF2 + SiCl3F", "note": "Its own record has doubts.", "ωB97M-V": -0.5, "PW6B95-D3(BJ)": 2.4, "PBE0-D3(BJ)": 1.6, "r²SCAN-D4": 4.0}, {"member": "AlF3 + SiH3 → AlF2 + SiH3F", "ωB97M-V": 17.2, "PW6B95-D3(BJ)": 12.3, "PBE0-D3(BJ)": 15.7, "r²SCAN-D4": 21.0}], "agreement": {"margin": 4.0, "all methods": {"on_each_member's_sign": {"agree": 4, "disagree": 0, "too_close_to_tell": 1}, "on_each_pair's_order": {"agree": 10, "disagree": 0}}, "PW6B95-D3(BJ) against ωB97M-V": {"on_each_member's_sign": {"agree": 4, "disagree": 0, "too_close_to_tell": 1}, "on_each_pair's_order": {"agree": 10, "disagree": 0}, "mean_difference": -8.08, "mean_absolute_difference_as_percent_of_the_mean_size": 11.4, "mean_absolute_difference_in_changes_between_members_as_percent_of_their_mean_size": 9.2}, "PBE0-D3(BJ) against ωB97M-V": {"on_each_member's_sign": {"agree": 4, "disagree": 0, "too_close_to_tell": 1}, "on_each_pair's_order": {"agree": 10, "disagree": 0}, "mean_difference": -9.2, "mean_absolute_difference_as_percent_of_the_mean_size": 12.4, "mean_absolute_difference_in_changes_between_members_as_percent_of_their_mean_size": 11.0}, "r²SCAN-D4 against ωB97M-V": {"on_each_member's_sign": {"agree": 4, "disagree": 0, "too_close_to_tell": 1}, "on_each_pair's_order": {"agree": 10, "disagree": 0}, "mean_difference": -0.84, "mean_absolute_difference_as_percent_of_the_mean_size": 7.3, "mean_absolute_difference_in_changes_between_members_as_percent_of_their_mean_size": 8.3}}}, {"quantity": "the enthalpy of the fastest path's highest saddle over the free reactants at 298 K, in kJ/mol", "methods_and_checks": ["Single points in def2-TZVPD in PySCF, on ωB97X-D3(BJ) structures (or in a few cases ωB97X-V's) that the learned potential OrbMol-v2 proposed, with harmonic thermal terms. Each is one reaction of free molecules in the gas, which was listed by rule, and the pair may react faster in another way. Against measurements on small molecules, ωB97M-V missed three of our five marks. Its reaction enthalpies are off by 7 kJ/mol on average (8%) in 27 cases with no transition metal, which passed, and by 20 (24%) in 14 with one, which missed. Its 16 rates of abstraction are off threefold on average, which passed. Its 12 other rates are off twentyfold, and their changes between like cases by 106%, which missed. The worst are its only two of transition metals: Ti(NMe2)4 with NH3 is ten million times too slow, for no known reason, and Fe(CO)4 with H2, which changes spin, 20,000 times too fast. Its 20 activation energies are off by 7 kJ/mol (42%), which missed. In that order CCSD(T), which lacks that Ti case, is off by 6%, 16%, elevenfold, eightfold and 21%. Four more cases have no calculated rate. Nearly all the rates are of silanes and germanes, and none is of Mo, W, Ru, Rh or Ir, nor of an exchange between centres, a silylation, an addition to an oxo or a transfer of O."], "members": [{"member": "AlF3 + CH3 → AlF2 + CH3F", "ωB97M-V": 191.6, "PW6B95-D3(BJ)": 176.9, "PBE0-D3(BJ)": 176.4, "r²SCAN-D4": 176.8}, {"member": "AlF3 + GeH3 → AlF2 + GeH3F", "ωB97M-V": 62.8, "PW6B95-D3(BJ)": 44.8, "PBE0-D3(BJ)": 41.2, "r²SCAN-D4": 41.1}, {"member": "AlF3 + H → AlF2 + HF", "ωB97M-V": 78.6, "PW6B95-D3(BJ)": 70.1, "PBE0-D3(BJ)": 60.6, "r²SCAN-D4": 51.2}, {"member": "AlF3 + SiCl3 → AlF2 + SiCl3F", "note": "Its own record has doubts.", "ωB97M-V": 21.1, "PW6B95-D3(BJ)": 14.6, "PBE0-D3(BJ)": 10.2, "r²SCAN-D4": 7.0}, {"member": "AlF3 + SiH3 → AlF2 + SiH3F", "ωB97M-V": 12.9, "PW6B95-D3(BJ)": 0.2, "PBE0-D3(BJ)": -1.9, "r²SCAN-D4": -3.7}], "agreement": {"margin": 4.0, "all methods": {"on_each_member's_sign": {"agree": 4, "disagree": 0, "too_close_to_tell": 1}, "on_each_pair's_order": {"agree": 10, "disagree": 0}}, "PW6B95-D3(BJ) against ωB97M-V": {"on_each_member's_sign": {"agree": 4, "disagree": 0, "too_close_to_tell": 1}, "on_each_pair's_order": {"agree": 10, "disagree": 0}, "mean_difference": -12.1, "mean_absolute_difference_as_percent_of_the_mean_size": 16.5, "mean_absolute_difference_in_changes_between_members_as_percent_of_their_mean_size": 7.0}, "PBE0-D3(BJ) against ωB97M-V": {"on_each_member's_sign": {"agree": 4, "disagree": 0, "too_close_to_tell": 1}, "on_each_pair's_order": {"agree": 10, "disagree": 0}, "mean_difference": -16.1, "mean_absolute_difference_as_percent_of_the_mean_size": 21.9, "mean_absolute_difference_in_changes_between_members_as_percent_of_their_mean_size": 5.9}, "r²SCAN-D4 against ωB97M-V": {"on_each_member's_sign": {"agree": 4, "disagree": 0, "too_close_to_tell": 1}, "on_each_pair's_order": {"agree": 10, "disagree": 0}, "mean_difference": -18.9, "mean_absolute_difference_as_percent_of_the_mean_size": 25.8, "mean_absolute_difference_in_changes_between_members_as_percent_of_their_mean_size": 8.1}}}]}